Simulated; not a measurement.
{"series": "Reactions with CH3OH in the gas: protolysis, by its H–CH3O, at a precursor's C2H5", "what_changes": "the precursor, which may be a fragment of one or the product of its earlier exchanges, and may never have been made", "about": "These values are gathered from the members' own records, and the series may have further members that aren't given here. A pair of members is compared in the methods that have both. The methods disagree on it if two put it in opposite orders, each by more than any stated margin, and it's otherwise too close to tell if one is within that margin. Signs are counted likewise. A percentage is null where the mean size is within the margin. Agreement between methods doesn't show that they're right.", "quantities": [{"quantity": "the reaction's enthalpy at 298 K, in kJ/mol", "methods_and_checks": ["Single points in def2-TZVPD in PySCF, on ωB97X-D3(BJ) structures (or in a few cases ωB97X-V's) that the learned potential OrbMol-v2 proposed, with harmonic thermal terms. Each is one reaction of free molecules in the gas, which was listed by rule, and the pair may react faster in another way. Against measurements on small molecules, ωB97M-V missed three of our five marks. Its reaction enthalpies are off by 7 kJ/mol on average (8%) in 27 cases with no transition metal, which passed, and by 20 (24%) in 14 with one, which missed. Its 16 rates of abstraction are off threefold on average, which passed. Its 12 other rates are off twentyfold, and their changes between like cases by 106%, which missed. The worst are its only two of transition metals: Ti(NMe2)4 with NH3 is ten million times too slow, for no known reason, and Fe(CO)4 with H2, which changes spin, 20,000 times too fast. Its 20 activation energies are off by 7 kJ/mol (42%), which missed. In that order CCSD(T), which lacks that Ti case, is off by 6%, 16%, elevenfold, eightfold and 21%. Four more cases have no calculated rate. Nearly all the rates are of silanes and germanes, and none is of Mo, W, Ru, Rh or Ir, nor of an exchange between centres, a silylation, an addition to an oxo or a transfer of O."], "members": [{"member": "Al(C2H5)(CH3O)2 + CH3OH → Al(CH3O)3 + C2H6", "note": "Its own record has doubts.", "ωB97M-V": -134.9, "PW6B95-D3(BJ)": -137.7, "PBE0-D3(BJ)": -129.7, "r²SCAN-D4": -139.7}, {"member": "Al(C2H5)2(CH3O) + CH3OH → Al(C2H5)(CH3O)2 + C2H6", "note": "Its own record has doubts.", "ωB97M-V": -146.5, "PW6B95-D3(BJ)": -149.2, "PBE0-D3(BJ)": -141.0, "r²SCAN-D4": -151.0}, {"member": "Al(C2H5)3 + CH3OH → Al(C2H5)2(CH3O) + C2H6", "note": "Its own record has doubts.", "ωB97M-V": -152.7, "PW6B95-D3(BJ)": -155.3, "PBE0-D3(BJ)": -147.0, "r²SCAN-D4": -157.4}, {"member": "Ga(C2H5)(CH3O)2 + CH3OH → Ga(CH3O)3 + C2H6", "ωB97M-V": -55.0, "PW6B95-D3(BJ)": -57.8, "PBE0-D3(BJ)": -51.6, "r²SCAN-D4": -60.0}, {"member": "Ga(C2H5)2(CH3O) + CH3OH → Ga(C2H5)(CH3O)2 + C2H6", "ωB97M-V": -77.4, "PW6B95-D3(BJ)": -80.7, "PBE0-D3(BJ)": -74.2, "r²SCAN-D4": -83.3}, {"member": "Ga(C2H5)3 + CH3OH → Ga(C2H5)2(CH3O) + C2H6", "ωB97M-V": -92.5, "PW6B95-D3(BJ)": -96.7, "PBE0-D3(BJ)": -89.3, "r²SCAN-D4": -99.9}, {"member": "Ru(C2H5)Cp(CO)2 + CH3OH → Ru(CH3O)Cp(CO)2 + C2H6 (Cp is cyclopentadienyl, C5H5)", "note": "Its own record has doubts.", "ωB97M-V": 10.5, "PW6B95-D3(BJ)": 6.2, "PBE0-D3(BJ)": 13.9, "r²SCAN-D4": -1.4}, {"member": "Zn(C2H5)2 + CH3OH → Zn(C2H5)(CH3O) + C2H6", "ωB97M-V": -70.7, "PW6B95-D3(BJ)": -74.0, "PBE0-D3(BJ)": -68.5, "r²SCAN-D4": -77.4}], "agreement": {"margin": 4.0, "all methods": {"on_each_member's_sign": {"agree": 7, "disagree": 0, "too_close_to_tell": 1}, "on_each_pair's_order": {"agree": 28, "disagree": 0}}, "PW6B95-D3(BJ) against ωB97M-V": {"on_each_member's_sign": {"agree": 8, "disagree": 0}, "on_each_pair's_order": {"agree": 28, "disagree": 0}, "mean_difference": -3.25, "mean_absolute_difference_as_percent_of_the_mean_size": 3.5, "mean_absolute_difference_in_changes_between_members_as_percent_of_their_mean_size": 1.2}, "PBE0-D3(BJ) against ωB97M-V": {"on_each_member's_sign": {"agree": 8, "disagree": 0}, "on_each_pair's_order": {"agree": 28, "disagree": 0}, "mean_difference": 3.98, "mean_absolute_difference_as_percent_of_the_mean_size": 4.3, "mean_absolute_difference_in_changes_between_members_as_percent_of_their_mean_size": 2.3}, "r²SCAN-D4 against ωB97M-V": {"on_each_member's_sign": {"agree": 7, "disagree": 0, "too_close_to_tell": 1}, "on_each_pair's_order": {"agree": 28, "disagree": 0}, "mean_difference": -6.36, "mean_absolute_difference_as_percent_of_the_mean_size": 6.9, "mean_absolute_difference_in_changes_between_members_as_percent_of_their_mean_size": 4.0}}}, {"quantity": "the enthalpy of the fastest path's highest saddle over the free reactants at 298 K, in kJ/mol", "methods_and_checks": ["Single points in def2-TZVPD in PySCF, on ωB97X-D3(BJ) structures (or in a few cases ωB97X-V's) that the learned potential OrbMol-v2 proposed, with harmonic thermal terms. Each is one reaction of free molecules in the gas, which was listed by rule, and the pair may react faster in another way. Against measurements on small molecules, ωB97M-V missed three of our five marks. Its reaction enthalpies are off by 7 kJ/mol on average (8%) in 27 cases with no transition metal, which passed, and by 20 (24%) in 14 with one, which missed. Its 16 rates of abstraction are off threefold on average, which passed. Its 12 other rates are off twentyfold, and their changes between like cases by 106%, which missed. The worst are its only two of transition metals: Ti(NMe2)4 with NH3 is ten million times too slow, for no known reason, and Fe(CO)4 with H2, which changes spin, 20,000 times too fast. Its 20 activation energies are off by 7 kJ/mol (42%), which missed. In that order CCSD(T), which lacks that Ti case, is off by 6%, 16%, elevenfold, eightfold and 21%. Four more cases have no calculated rate. Nearly all the rates are of silanes and germanes, and none is of Mo, W, Ru, Rh or Ir, nor of an exchange between centres, a silylation, an addition to an oxo or a transfer of O."], "members": [{"member": "Al(C2H5)(CH3O)2 + CH3OH → Al(CH3O)3 + C2H6", "note": "Its own record has doubts.", "ωB97M-V": -12.8, "PW6B95-D3(BJ)": -11.9, "PBE0-D3(BJ)": -21.3, "r²SCAN-D4": -32.3}, {"member": "Al(C2H5)2(CH3O) + CH3OH → Al(C2H5)(CH3O)2 + C2H6", "note": "Its own record has doubts.", "ωB97M-V": -18.3, "PW6B95-D3(BJ)": -16.9, "PBE0-D3(BJ)": -26.1, "r²SCAN-D4": -36.9}, {"member": "Al(C2H5)3 + CH3OH → Al(C2H5)2(CH3O) + C2H6", "note": "Its own record has doubts.", "ωB97M-V": -24.0, "PW6B95-D3(BJ)": -23.5, "PBE0-D3(BJ)": -31.4, "r²SCAN-D4": -41.1}, {"member": "Ga(C2H5)(CH3O)2 + CH3OH → Ga(CH3O)3 + C2H6", "ωB97M-V": 63.4, "PW6B95-D3(BJ)": 67.0, "PBE0-D3(BJ)": 55.5, "r²SCAN-D4": 44.5}, {"member": "Ga(C2H5)2(CH3O) + CH3OH → Ga(C2H5)(CH3O)2 + C2H6", "ωB97M-V": 45.9, "PW6B95-D3(BJ)": 47.9, "PBE0-D3(BJ)": 38.8, "r²SCAN-D4": 28.2}, {"member": "Ga(C2H5)3 + CH3OH → Ga(C2H5)2(CH3O) + C2H6", "ωB97M-V": 29.8, "PW6B95-D3(BJ)": 31.3, "PBE0-D3(BJ)": 22.8, "r²SCAN-D4": 11.0}, {"member": "Ru(C2H5)Cp(CO)2 + CH3OH → Ru(CH3O)Cp(CO)2 + C2H6 (Cp is cyclopentadienyl, C5H5)", "note": "Its own record has doubts.", "ωB97M-V": 151.3, "PW6B95-D3(BJ)": 157.4, "PBE0-D3(BJ)": 143.0, "r²SCAN-D4": 143.2}, {"member": "Zn(C2H5)2 + CH3OH → Zn(C2H5)(CH3O) + C2H6", "ωB97M-V": 61.7, "PW6B95-D3(BJ)": 62.5, "PBE0-D3(BJ)": 53.1, "r²SCAN-D4": 43.8}], "agreement": {"margin": 4.0, "all methods": {"on_each_member's_sign": {"agree": 8, "disagree": 0}, "on_each_pair's_order": {"agree": 27, "disagree": 0, "too_close_to_tell": 1}}, "PW6B95-D3(BJ) against ωB97M-V": {"on_each_member's_sign": {"agree": 8, "disagree": 0}, "on_each_pair's_order": {"agree": 27, "disagree": 0, "too_close_to_tell": 1}, "mean_difference": 2.1, "mean_absolute_difference_as_percent_of_the_mean_size": 4.1, "mean_absolute_difference_in_changes_between_members_as_percent_of_their_mean_size": 3.0}, "PBE0-D3(BJ) against ωB97M-V": {"on_each_member's_sign": {"agree": 8, "disagree": 0}, "on_each_pair's_order": {"agree": 27, "disagree": 0, "too_close_to_tell": 1}, "mean_difference": -7.83, "mean_absolute_difference_as_percent_of_the_mean_size": 15.4, "mean_absolute_difference_in_changes_between_members_as_percent_of_their_mean_size": 1.1}, "r²SCAN-D4 against ωB97M-V": {"on_each_member's_sign": {"agree": 8, "disagree": 0}, "on_each_pair's_order": {"agree": 27, "disagree": 0, "too_close_to_tell": 1}, "mean_difference": -17.1, "mean_absolute_difference_as_percent_of_the_mean_size": 33.5, "mean_absolute_difference_in_changes_between_members_as_percent_of_their_mean_size": 4.9}}}]}